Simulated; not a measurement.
{"formula": "Sc5Ge3C", "space_group": "P6_3/mcm", "property": "orbital make-up of the electronic states", "method": {"name": "r²SCAN, with Löwdin's projections of the states", "program": "our DFT code", "known_error": "In our tests on 61 crystals, our DFT code and VASP agreed within 0.05 eV on a centre and 1 point on a share nine times in ten, but another choice of orbitals often changes a share by 10 to 60% of itself, and typically moves a centre by 0.1 eV, or by 0.3 for an early metal's d and 0.7 for a metal's p."}, "notes": ["Our DFT code projects the states on free atoms' orbitals, made orthogonal by Löwdin's method, and our own script averages over energy, so counts and shares are approximate.", "A shell's centre is the mean energy of the middle 80% of its filled states, over all its element's atoms, and its marks are the means around their 10% and 90% points. Its count includes its share of the bonds, so a formally empty shell has one too.", "Energies are from the Fermi level, and states are counted down to −17 eV. A shell may have gaps between its marks, so its centre is a mean and needn't be a level. Weight in a distant band can pull a mark far out, and the centre too.", "Densities of states are of both spins, and are converged to about 5%, except beside narrow peaks and in dips. Those at the Fermi level are averaged over about 0.1 eV, so beside a steep edge they take in its tail.", "The rest of the states lies in shells that aren't named, such as most elements' outer s, or in no orbital, as between the atoms. Most metals' empty p shells aren't projected on, so their neighbours' counts and shares take in part of that weight.", "The d shell of Sc is wide enough to take in part of the neighbours' states, so its weight in the filled states and at the Fermi level can be too high."], "caution": "The crystal's structure or ground state is in some doubt; see the notes after the results.", "structure": {"cell": {"a": 7.959, "c": 5.944}, "sites": [["Sc", "4d", "1/3", "2/3", 0], ["Sc", "6g", 0.2183, 0, 0.25], ["Ge", "6g", 0.5904, 0, 0.25], ["C", "2b", 0, 0, 0]], "relaxed_in": "r²SCAN", "starting_structure": "a guess, made by putting other elements into another crystal's structure, and relaxing or resizing it with learned potentials"}, "values": {"filled_shells": {"Sc 3d": {"electrons_per_atom": 1.8, "centre_eV": -2.02, "lower_mark_eV": null, "upper_mark_eV": -0.3}, "Ge 4s": {"electrons_per_atom": 1.5, "centre_eV": -8.42, "lower_mark_eV": -9.4, "upper_mark_eV": -6.2}, "Ge 4p": {"electrons_per_atom": 3.3, "centre_eV": -2.25, "lower_mark_eV": -4.0, "upper_mark_eV": -0.7}, "C 2p": {"electrons_per_atom": 3.4, "centre_eV": -2.21, "lower_mark_eV": -3.7, "upper_mark_eV": -0.8}}, "states_at_the_fermi_level_per_eV_per_atom": 0.62, "mean_states_per_eV_per_atom_in_ranges_from_the_fermi_level": {"−1.5 to 0 eV": 0.53, "−0.3 to 0 eV": 0.6, "0 to 0.3 eV": 0.46, "0 to 1.5 eV": 0.53}, "shares_at_the_fermi_level_percent": {"Sc 3d": 64, "Ge 4p": 24, "C 2p": 8, "the rest": 4}, "states_at_the_fermi_level_per_eV_per_atom_of_its_element": {"Sc 3d": 0.71, "Ge 4s": 0.007, "Ge 4p": 0.45, "C 2p": 0.43}}, "ground_state": {"method": "r²SCAN", "program": "our DFT code", "energy_above_hull_meV_per_atom": 4, "magnetic_order": "ferromagnetic", "kind_of_order_is_decided_in_this_method": false}, "notes_on_the_results": {"notes": ["Part of Sc 3d lies far down, among the s bands, which pull its lower mark down to −6.6 eV, so that isn't given as a value.", "Within 1.5 eV of the Fermi level the density of states, per eV and atom and averaged over about 0.1 eV, is highest (0.84) at −1.40 eV. It stays above half of that from −2.93 to −1.18 eV, which reaches beyond those 1.5 eV. Within 1.5 eV of the Fermi level it is lowest (0.33) at −1.05 eV.", "The remaining notes are on the crystal's structure and ground state.", "The magnetic order is undecided, since the lowest states are too close to rank with confidence. DFT often gives a metal weak moments that the real one lacks, so this one's may not be real."]}, "run_times": {"this_property": ["Our DFT code, r²SCAN single point with density of states (18 atoms, 150 k-points, 1,100-point k-mesh for the density of states, spin-polarised): 67 s on 16 vCPUs (AMD EPYC)."]}}